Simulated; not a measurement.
{"formula": "Zr3Cu4Sn6", "space_group": "I4/mmm", "property": "orbital make-up of the electronic states", "method": {"name": "r²SCAN, with Löwdin's projections of the states", "program": "our DFT code", "known_error": "In our tests on 61 crystals, our DFT code and VASP agreed within 0.05 eV on a centre and 1 point on a share nine times in ten, but another choice of orbitals often changes a share by 10 to 60% of itself, and typically moves a centre by 0.1 eV, or by 0.3 for an early metal's d and 0.7 for a metal's p."}, "notes": ["Our DFT code projects the states on free atoms' orbitals, made orthogonal by Löwdin's method, and our own script averages over energy, so counts and shares are approximate.", "A shell's centre is the mean energy of the middle 80% of its filled states, over all its element's atoms, and its marks are the means around their 10% and 90% points. Its count includes its share of the bonds, so a formally empty shell has one too.", "Energies are from the Fermi level, and states are counted down to −12 eV, or −17 for Zr 4d, Sn 5s and Sn 5p. A shell may have gaps between its marks, so its centre is a mean and needn't be a level. Weight in a distant band can pull a mark far out, and the centre too.", "Densities of states are of both spins, and are converged to about 5%, except beside narrow peaks and in dips. Those at the Fermi level are averaged over about 0.1 eV, so beside a steep edge they take in its tail.", "The rest of the states lies in shells that aren't named, such as most elements' outer s, or in no orbital, as between the atoms. Most metals' empty p shells aren't projected on, so their neighbours' counts and shares take in part of that weight.", "These states are calculated without spin–orbit coupling, which would split Sn 5p."], "values": {"filled_shells": {"Zr 4d": {"electrons_per_atom": 3.3, "centre_eV": -2.09, "lower_mark_eV": -6.0, "upper_mark_eV": -0.4}, "Cu 3d": {"electrons_per_atom": 9.7, "centre_eV": -3.54, "lower_mark_eV": -4.4, "upper_mark_eV": -2.5}, "Sn 5s": {"electrons_per_atom": 1.4, "centre_eV": -8.11, "lower_mark_eV": -10.4, "upper_mark_eV": -3.3}, "Sn 5p": {"electrons_per_atom": 3.0, "centre_eV": -3.45, "lower_mark_eV": -7.1, "upper_mark_eV": -1.1}}, "states_at_the_fermi_level_per_eV_per_atom": 0.26, "mean_states_per_eV_per_atom_in_ranges_from_the_fermi_level": {"−1.5 to 0 eV": 0.43, "−0.3 to 0 eV": 0.29, "0 to 0.3 eV": 0.26, "0 to 1.5 eV": 0.41}, "shares_at_the_fermi_level_percent": {"Zr 4d": 58, "Sn 5p": 26, "Cu 3d": 7, "Sn 5s": 3, "the rest": 7}, "states_at_the_fermi_level_per_eV_per_atom_of_its_element": {"Zr 4d": 0.65, "Cu 3d": 0.057, "Sn 5s": 0.016, "Sn 5p": 0.15}}, "structure": {"cell": {"a": 4.111, "c": 30.119}, "sites": [["Zr", "2a", 0, 0, 0], ["Zr", "4e", 0, 0, 0.3275], ["Cu", "8g", 0, 0.5, 0.0947], ["Sn", "4d", 0, 0.5, 0.25], ["Sn", "4e", 0, 0, 0.1491], ["Sn", "4e", 0, 0, 0.4544]], "relaxed_in": "r²SCAN", "starting_structure": "a guess, made by putting other elements into another crystal's structure, and relaxing or resizing it with learned potentials"}, "ground_state": {"method": "r²SCAN", "program": "our DFT code", "energy_above_hull_meV_per_atom": 78, "magnetic_order": "none"}, "notes_on_the_results": {"notes": ["Within 1.5 eV of the Fermi level the density of states, per eV and atom and averaged over about 0.1 eV, is highest (0.78) at the lower end of that range. Within 1.5 eV of the Fermi level it is lowest (0.20) at +0.55 eV."]}, "run_times": {"this_property": ["Our DFT code, r²SCAN single point with density of states (13 atoms, 9×9×9 k-mesh, 16×16×16 k-mesh for the density of states): 46 s on 16 vCPUs (AMD EPYC)."]}}